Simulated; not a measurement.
{"formula": "Hf5Co2In4", "space_group": "Pbam", "property": "Bader charges", "method": {"name": "r²SCAN, with Bader's analysis of the density", "program": "our DFT code", "known_error": "In our tests on over 100 crystals, our DFT code's and VASP's mean charges of an element differed by 0.01 e in the median, and by about 0.3 e at most, in perchlorates, where our DFT code's match a calculation with all the electrons."}, "notes": ["Sites are numbered by element in the order of the structure's list, and are given only where an element's atoms differ by 0.05 e or more.", "A Bader charge is not an oxidation state: in a salt it's usually smaller, and in an alloy it also counts how the atoms share the space.", "Our own script averages the atoms' charges, and gives any maximum of the density on a bond between two like atoms of a non-metal or metalloid to those atoms.", "Electrons between the atoms, as in an electride, count as an atom's unless the density has a maximum there.", "The values leave out spin–orbit coupling.", "The remaining notes are on the crystal's structure and ground state.", "r²SCAN can give a metal moments that are too large, or that the real one lacks, and can choose the wrong order."], "values": {"mean_charges_e": {"Hf": 1.16, "Co": -1.44, "In": -0.73}, "charges_of_unlike_sites_e": {"Hf1": 0.71, "Hf2": 1.14, "Hf3": 1.4, "In1": -0.64, "In2": -0.81}, "mean_basin_volumes_Å3": {"Hf": 16.4, "Co": 18.0, "In": 23.3}}, "structure": {"cell": {"a": 7.487, "b": 17.159, "c": 3.287}, "sites": [["Hf", "2a", 0, 0, 0], ["Hf", "4g", 0.1415, 0.4154, 0], ["Hf", "4g", 0.2321, 0.723, 0], ["Co", "4h", 0.0545, 0.3052, 0.5], ["In", "4h", 0.0528, 0.8488, 0.5], ["In", "4h", 0.1928, 0.5671, 0.5]], "relaxed_in": "r²SCAN", "starting_structure": "a guess, made by putting other elements into another crystal's structure, and relaxing or resizing it with learned potentials"}, "ground_state": {"method": "r²SCAN", "program": "our DFT code", "energy_above_hull_meV_per_atom": 0, "magnetic_order": "antiferromagnetic"}, "run_times": {"this_property": ["Our DFT code, r²SCAN single point with Bader charges (22 atoms, 220 k-points, spin-polarised): 4.5 min on 16 vCPUs (Intel Xeon)."]}}